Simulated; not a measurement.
{"material": "C2/m Ta₂Te₃(20-1) on I4₁/amd TiO₂(112)", "family": "metals on semiconductors and insulators", "design": {"substrate": "TiO2 I4_1/amd", "film": "Ta2Te3", "fit": 1}, "method": "One abrupt interface between two stoichiometric slabs in vacuum, at 0 K, with the film strained to the substrate. Indices are on the axes of each space group's standard setting. Each crystal was relaxed beforehand in r²SCAN+rVV10 in VASP. The learned potential PET-MAD ranked its faces and endings, and with D3 chose the arrangement, and but for magnetic metals and some other magnets set the film's thinning and inner displacements and each slab's far face, which DFT holds as they are. r²SCAN+rVV10 in our DFT code (PAW, 480 eV, dipole correction) relaxed up to 6 Å on each side of the interface, and the same atoms of each slab alone, for up to three pairs of endings. The values are those of the pair with the highest work of separation less the cost of its two cuts, which is the potential's less what the bare slabs gain in DFT. Band edges are those of the unstrained bulk crystals in HSE06, plus any spin–orbit shift from r²SCAN in VASP, lined up by the atoms' potentials in each slab's middle, and followed to the interface along any field there.", "check_against_measurements": {"summary": "The barriers were compared with published measurements on 249 pairs, whatever face was measured and with a pair's two barriers related by its measured gap, and were 0.45 eV off for electrons and 0.53 for holes (root mean square), with the largest misses on wide gaps. Their differences between two substrates under one metal beat predicting none, though for electrons only narrowly without the gaps of over 5 eV, but those between two metals on one substrate didn't: they were 0.44 eV off against 0.38, though 70% of those measured at 0.2 eV or more had the right sign. The works were compared with those of 62 pairs, mostly from liquid drops on ceramics or glass and then raised by 28% (the median by which the solid metals' calculated surface energies exceed their liquids' measured surface tensions), and were 0.76 J/m² too high on average, most of all on nitrides, SiC and diamond, and their differences were worse than predicting none (1.04 against 0.54 J/m²). The dipole is unchecked. Where two metals' barriers were calculated to differ by 0.65 eV or more, the measured difference was typically a third of that, so a ranking of metals is the calculation's, and may not hold in real contacts. The 25 electron barriers that were calculated at 0.6 eV or less, with 1.5 eV or more for holes, were 0.5 eV too low on average. About a fifth of the library was added after this comparison: most of its magnets, ordered alloys and semimetals, every crystal of over 24 atoms, and those with Pr, Nd or a noble gas. Eleven electron barriers with those metals, seven of them Cr's, were then 0.77 eV off, or 0.43 without Cr on BN, which was 2.2 eV too low. Three more were stopped unfinished.", "properties": {"electron barrier": {"bar": "missed, with an error in a change of substrate of 0.63 eV, against a bar of 0.40 and 1.31 for predicting no change", "least_change_taken_as_resolved": "0.65 eV"}, "hole barrier": {"bar": "missed, with an error in a change of substrate of 0.80 eV, against a bar of 0.40 and 1.71 for predicting no change", "least_change_taken_as_resolved": "0.8 eV"}}, "failed": {"a barrier's change between two metals on one substrate": "an error of 0.44 eV, against a bar of 0.40 and 0.38 for predicting no change", "work of separation": "an error in a change of 1.04 J/m², against a bar of 0.45 and 0.54 for predicting no change"}}, "known_limit": "Against measurements of liquid metals on crystals with a gap, this method's works of separation did worse than predicting no change. They are those of ideal, clean faces, and can be many times the measured ones, above all on diamond, SiC and nitrides. Our DFT code often warns that a k-mesh, which is shifted off Γ, lacks the crystal's symmetry. For 107 bulk crystals with that warning, the HSE06 gaps were within 0.1 eV of VASP's. Its effect on the slabs is untested.", "warnings": ["Nothing tests how far the two crystals would react in time, or whether this interface could be grown. Other faces, endings or oxygen contents can give very different values."], "caution": "Some of these results are doubtful; see the notes after them.", "substrate": {"formula": "TiO2", "space_group": "I4_1/amd", "lattice_lengths_A": [3.785, 3.785, 9.516], "face": "(112)", "cells_in_the_ending": 1, "outer_planes_before_relaxing": "O₂, Ti₂ at 1.0 Å, O₂ at 1.9 Å, O₂ at 2.3 Å", "on_the_relaxed_bare_face": "each element's outermost atom lies at a depth of 0.0 Å for O and 1.0 Å for Ti", "hse06_gap_eV": 3.59, "r2scan_rvv10_gap_without_spin_orbit_coupling_eV": 2.48, "spin_orbit_coupling_included": false, "bare_ionisation_energy_eV": 8.76, "bare_electron_affinity_eV": 5.17}, "film": {"formula": "Ta2Te3", "space_group": "C2/m", "lattice_lengths_A": [14.65, 3.519, 12.299], "face": "(20-1)", "cells_in_the_ending": 1, "outer_planes_before_relaxing": "Te, Te₂ at 0.8 Å, Ta at 1.9 Å, Ta at 2.3 Å", "on_the_relaxed_bare_face": "each element's outermost atom lies at a depth of 0.0 Å for Te and 1.9 Å for Ta", "note": "The lattice lengths are the unstrained crystal's, and the bare levels the strained film's.", "bare_work_function_eV": 4.85}, "fit": "3 cells of Ta₂Te₃(20-1) on 4 of TiO₂(112), with [010] along [11-1], in 116.9 Å² and 252 atoms; the film is strained by +4.2% and +3.4% in the plane and −2.9% along its normal", "values": {"electron_barrier_eV": 0.33, "hole_barrier_eV": 3.26, "work_of_separation_J_per_m2": 0.26, "shortest_distance_across_A": 3.17, "interface_dipole_eV": -0.65}, "standard_errors": {"electron_barrier_eV": 0.2, "hole_barrier_eV": 0.2, "interface_dipole_eV": 0.2}, "definitions": {"electron_barrier_eV": "The substrate's conduction edge less the Fermi level.", "hole_barrier_eV": "The Fermi level less the substrate's valence edge.", "work_of_separation_J_per_m2": "The energy to part the interface into two relaxed slabs, with the film still strained.", "shortest_distance_across_A": "The shortest distance between an atom of the substrate and one of the film.", "interface_dipole_eV": "How far joining raises the film's levels against the substrate's, from where a common vacuum level puts them.", "standard_errors": "Rough allowances for tied endings, a field in a slab, charge in r²SCAN's bands or a semimetal's gap on the k-mesh. They aren't statistical, and leave out the method's own error."}, "search": ["the learned potential PET-MAD, with D3's dispersion, relaxed 32 placings, and has a work of separation of 0.29 J/m² for this one", "TiO₂ ends, before relaxing and in one cell of its face, in O₂, Ti₂ at 1.0 Å, O₂ at 1.9 Å, O₂ at 2.3 Å", "Ta₂Te₃ ends, before relaxing and in one cell of its face, in Te, Te₂ at 0.8 Å, Ta at 1.9 Å, Ta at 2.3 Å"], "other_endings": [], "bonding": "shortest distance across 3.17 Å (Te–O, the film's atom first); contacts within 1.17 times their covalent radii and 0.7 Å of both atoms' shortest: none", "structure": {"cell_A": [[0.0, 10.919, 0.0], [-10.706, -5.459, 0.0], [0.0, 0.0, 46.08]], "symbols": "O O Ti Ti O O O O Ti Ti O O O O Ti Ti O O O O Ti Ti O O O O Ti Ti O O O O Ti Ti O O O O Ti Ti O O O O Ti Ti O O O O Ti Ti O O O O Ti Ti O O O O Ti Ti O O O O Ti Ti O O O O Ti Ti O O O O Ti Ti O O O O Ti Ti O O O O Ti Ti O O O O Ti Ti O O O O Ti Ti O O O O Ti Ti O O O O Ti Ti O O O O Ti Ti O O O O Ti Ti O O O O Ti Ti O O O O Ti Ti O O O O Ti Ti O O O O Ti Ti O O O O Ti Ti O O O O Ti Ti O O O O Ti Ti O O O O Ti Ti O O O O Ti Ti O O O O Ti Ti O O Te Te Te Ta Ta Ta Ta Te Te Te Te Te Te Ta Ta Ta Ta Te Te Te Te Te Te Ta Ta Ta Ta Te Te Te Te Te Te Ta Ta Ta Ta Te Te Te Te Te Te Ta Ta Ta Ta Te Te Te Te Te Te Ta Ta Ta Ta Te Te Te", "substrate_atoms": 192, "positions_from_the_learned_potential_A": [[-1.26, 4.95, 6.89], [-0.08, 2.22, 6.89], [-1.13, 1.0, 7.88], [-0.22, 3.73, 7.88], [-10.64, 0.15, 8.87], [-1.41, 2.88, 8.87], [-4.02, 3.52, 9.13], [-2.67, 0.79, 9.13], [-3.93, 5.18, 10.16], [-2.76, 2.45, 10.16], [-2.67, 4.19, 11.13], [-4.03, 1.46, 11.12], [-1.36, 2.12, 11.51], [-10.68, -0.61, 11.51], [-1.34, 3.83, 12.47], [-0.0, 1.1, 12.47], [-0.0, 2.83, 13.44], [-1.34, 0.1, 13.44], [-4.01, 0.79, 13.83], [-2.68, 3.52, 13.83], [-4.01, 2.52, 14.8], [-2.68, 5.25, 14.8], [-2.68, 1.52, 15.78], [-4.01, 4.25, 15.78], [-1.34, 4.94, 16.16], [-0.0, 2.21, 16.16], [-1.34, 1.21, 17.14], [0.0, 3.94, 17.14], [-0.0, 0.21, 18.11], [-1.34, 2.94, 18.11], [-4.01, 3.62, 18.5], [-2.68, 0.9, 18.5], [-4.01, 5.35, 19.47], [-2.68, 2.62, 19.47], [-2.64, 4.33, 20.44], [-4.06, 1.61, 20.42], [-1.36, 2.24, 20.84], [-10.69, -0.48, 20.83], [-1.26, 3.99, 21.78], [-0.07, 1.27, 21.8], [-0.02, 2.92, 22.86], [-1.31, 0.2, 22.88], [-4.04, 0.86, 23.0], [-2.64, 3.58, 23.05], [-3.86, 2.76, 24.04], [-2.86, 5.48, 24.05], [-2.91, 1.52, 25.09], [-3.96, 4.3, 25.02], [-1.26, -0.51, 6.89], [-0.08, 7.68, 6.89], [-1.13, 6.46, 7.88], [-0.22, 9.19, 7.88], [-10.64, -5.31, 8.87], [-1.41, 8.34, 8.87], [-4.02, -1.94, 9.13], [-2.67, 6.24, 9.13], [-3.93, -0.28, 10.16], [-2.76, 7.91, 10.16], [-2.67, -1.27, 11.13], [-4.03, 6.92, 11.12], [-1.36, 7.58, 11.51], [-10.68, 4.85, 11.51], [-1.34, 9.29, 12.47], [-0.0, 6.56, 12.47], [0.0, 8.29, 13.44], [-1.34, 5.56, 13.44], [-4.01, 6.25, 13.83], [-2.68, 8.98, 13.83], [-4.01, 7.98, 14.8], [-2.68, -0.21, 14.8], [-2.68, 6.98, 15.78], [-4.01, -1.21, 15.78], [-1.34, -0.52, 16.16], [0.0, 7.67, 16.16], [-1.34, 6.67, 17.14], [0.0, 9.4, 17.14], [0.0, 5.67, 18.11], [-1.34, 8.4, 18.11], [-4.01, -1.83, 18.5], [-2.68, 6.35, 18.5], [-4.01, -0.11, 19.47], [-2.68, 8.08, 19.47], [-2.64, -1.11, 20.43], [-4.05, 7.07, 20.43], [-1.36, 7.72, 20.84], [-10.69, 4.99, 20.85], [-1.27, 9.47, 21.8], [-0.08, 6.73, 21.78], [-0.04, 8.38, 22.87], [-1.31, 5.65, 22.84], [-4.03, 6.32, 23.03], [-2.68, 9.06, 23.02], [-3.82, 8.19, 24.05], [-2.9, 0.01, 24.06], [-2.74, 7.01, 25.03], [-3.94, -1.21, 25.05], [-6.62, -0.51, 6.89], [-5.43, 7.68, 6.89], [-6.48, 6.46, 7.88], [-5.57, -1.73, 7.88], [-5.29, 0.15, 8.87], [-6.76, -2.58, 8.87], [-9.37, -1.94, 9.13], [-8.03, 6.24, 9.13], [-9.29, -0.28, 10.16], [-8.11, -3.01, 10.16], [-8.02, -1.27, 11.13], [-9.38, -4.0, 11.12], [-6.72, -3.34, 11.51], [-5.33, -0.61, 11.51], [-6.69, -1.63, 12.47], [-5.35, 6.56, 12.47], [-5.35, -2.63, 13.44], [-6.69, 5.56, 13.44], [-9.37, -4.67, 13.83], [-8.03, -1.94, 13.83], [-9.37, -2.94, 14.8], [-8.03, -0.21, 14.8], [-8.03, -3.94, 15.78], [-9.37, -1.21, 15.78], [-6.69, -0.52, 16.16], [-5.35, 7.67, 16.16], [-6.69, 6.67, 17.14], [-5.35, -1.52, 17.14], [-5.35, 5.67, 18.11], [-6.69, -2.52, 18.11], [-9.37, -1.83, 18.5], [-8.03, 6.35, 18.5], [-9.37, -0.11, 19.47], [-8.03, -2.83, 19.47], [-8.0, -1.12, 20.44], [-9.4, -3.85, 20.45], [-6.71, -3.21, 20.83], [-5.34, -0.48, 20.83], [-6.63, -1.47, 21.79], [-5.42, 6.72, 21.78], [-5.4, -2.55, 22.85], [-6.65, 5.64, 22.86], [-9.4, -4.61, 23.08], [-8.02, -1.88, 23.05], [-9.17, -2.72, 24.09], [-8.23, 0.01, 24.05], [-8.11, -3.93, 25.09], [-9.23, -1.2, 25.09], [-6.62, 4.95, 6.89], [-5.43, 2.22, 6.89], [-6.48, 1.0, 7.88], [-5.57, 3.73, 7.88], [-5.29, 5.61, 8.87], [-6.76, 2.88, 8.87], [-9.37, 3.52, 9.13], [-8.03, 0.79, 9.13], [-9.29, 5.18, 10.16], [-8.11, 2.45, 10.16], [-8.02, 4.19, 11.13], [-9.38, 1.46, 11.12], [-6.72, 2.12, 11.51], [-5.33, 4.85, 11.51], [-6.69, 3.83, 12.47], [-5.35, 1.1, 12.47], [-5.35, 2.83, 13.44], [-6.69, 0.1, 13.44], [-9.37, 0.79, 13.83], [-8.03, 3.52, 13.83], [-9.37, 2.52, 14.8], [-8.03, 5.25, 14.8], [-8.03, 1.52, 15.78], [-9.37, 4.25, 15.78], [-6.69, 4.94, 16.16], [-5.35, 2.21, 16.16], [-6.69, 1.21, 17.14], [-5.35, 3.94, 17.14], [-5.35, 0.21, 18.11], [-6.69, 2.94, 18.11], [-9.37, 3.62, 18.5], [-8.03, 0.9, 18.5], [-9.37, 5.35, 19.47], [-8.03, 2.62, 19.47], [-7.99, 4.35, 20.43], [-9.4, 1.61, 20.44], [-6.72, 2.25, 20.83], [-5.34, 4.98, 20.83], [-6.63, 4.0, 21.78], [-5.43, 1.26, 21.76], [-5.41, 2.92, 22.85], [-6.67, 0.18, 22.84], [-9.41, 0.85, 23.06], [-8.03, 3.59, 23.01], [-9.16, 2.74, 24.06], [-8.2, 5.47, 24.08], [-8.1, 1.53, 25.04], [-9.19, 4.24, 25.1], [-7.56, -3.79, 39.19], [-4.2, 5.3, 38.49], [-0.62, -0.15, 38.38], [-8.63, 5.3, 37.35], [-5.89, 7.12, 36.95], [-2.89, -0.16, 36.64], [-0.15, 1.67, 36.31], [-8.18, -3.79, 35.27], [-4.59, 5.31, 35.11], [-1.17, -0.15, 34.45], [-7.16, 5.35, 32.06], [-3.69, -0.11, 31.39], [-0.14, 1.71, 31.19], [-8.19, -3.75, 30.2], [-5.47, 5.25, 29.85], [-2.43, 1.71, 29.52], [-10.42, 5.33, 29.12], [-7.75, 5.35, 28.13], [-4.28, 7.17, 28.0], [-0.7, 1.72, 27.28], [-7.56, 3.49, 39.19], [-4.2, 1.66, 38.49], [-0.62, 7.13, 38.38], [-8.63, 1.66, 37.35], [-5.89, 3.48, 36.95], [-2.89, 7.12, 36.64], [-0.15, 8.95, 36.31], [-8.18, 3.49, 35.27], [-4.59, 1.67, 35.11], [-1.17, 7.13, 34.45], [-7.16, 1.72, 32.06], [-3.83, 7.16, 31.39], [-0.18, 8.98, 31.18], [-8.19, 3.53, 30.22], [-5.45, 1.69, 29.88], [-2.48, 8.89, 29.51], [-10.46, 1.71, 29.08], [-7.74, 1.72, 28.16], [-4.14, 3.49, 28.02], [-0.81, 8.99, 27.26], [-7.56, -0.15, 39.19], [-4.2, -1.98, 38.49], [-0.62, 3.49, 38.38], [-8.63, -1.98, 37.35], [-5.89, -0.16, 36.95], [-2.89, 3.48, 36.64], [-0.15, 5.31, 36.31], [-8.18, -0.15, 35.27], [-4.59, -1.97, 35.11], [-1.17, 3.49, 34.45], [-7.16, -1.92, 32.06], [-3.7, 3.53, 31.39], [-0.18, 5.37, 31.18], [-8.18, -0.1, 30.22], [-5.47, -1.82, 29.86], [-2.48, 5.43, 29.51], [-10.42, -1.91, 29.12], [-7.75, -1.92, 28.13], [-4.12, -0.09, 28.01], [-0.81, 5.34, 27.26]], "relaxed_positions_A": [[-1.26, 4.95, 6.89], [-0.08, 2.22, 6.89], [-1.13, 1.0, 7.88], [-0.22, 3.73, 7.88], [-10.64, 0.15, 8.87], [-1.41, 2.88, 8.87], [-4.02, 3.52, 9.13], [-2.67, 0.79, 9.13], [-3.93, 5.18, 10.16], [-2.76, 2.45, 10.16], [-2.67, 4.19, 11.13], [-4.03, 1.46, 11.12], [-1.36, 2.12, 11.51], [-10.68, -0.61, 11.51], [-1.34, 3.83, 12.47], [0.0, 1.1, 12.47], [0.0, 2.83, 13.44], [-1.34, 0.1, 13.44], [-4.01, 0.79, 13.83], [-2.68, 3.52, 13.83], [-4.01, 2.52, 14.8], [-2.68, 5.25, 14.8], [-2.68, 1.52, 15.78], [-4.01, 4.25, 15.78], [-1.34, 4.94, 16.16], [0.0, 2.21, 16.16], [-1.34, 1.21, 17.14], [0.0, 3.94, 17.14], [0.0, 0.21, 18.11], [-1.34, 2.94, 18.11], [-4.01, 3.62, 18.5], [-2.68, 0.9, 18.5], [-4.01, 5.35, 19.47], [-2.68, 2.62, 19.47], [-2.65, 4.34, 20.44], [-4.05, 1.62, 20.42], [-1.35, 2.26, 20.83], [-10.7, -0.46, 20.82], [-1.27, 4.02, 21.79], [-0.06, 1.29, 21.8], [-0.01, 2.94, 22.85], [-1.31, 0.21, 22.86], [-4.03, 0.87, 23.0], [-2.63, 3.58, 23.07], [-3.85, 2.77, 24.06], [-2.85, 5.49, 24.07], [-2.88, 1.54, 25.08], [-3.96, 4.31, 25.02], [-1.26, -0.51, 6.89], [-0.08, 7.68, 6.89], [-1.13, 6.46, 7.88], [-0.22, 9.19, 7.88], [-10.64, -5.31, 8.87], [-1.41, 8.34, 8.87], [-4.02, -1.94, 9.13], [-2.67, 6.24, 9.13], [-3.93, -0.28, 10.16], [-2.76, 7.91, 10.16], [-2.67, -1.27, 11.13], [-4.03, 6.92, 11.12], [-1.36, 7.58, 11.51], [-10.68, 4.85, 11.51], [-1.34, 9.29, 12.47], [0.0, 6.56, 12.47], [0.0, 8.29, 13.44], [-1.34, 5.56, 13.44], [-4.01, 6.25, 13.83], [-2.68, 8.98, 13.83], [-4.01, 7.98, 14.8], [-2.68, -0.21, 14.8], [-2.68, 6.98, 15.78], [-4.01, -1.21, 15.78], [-1.34, -0.52, 16.16], [0.0, 7.67, 16.16], [-1.34, 6.67, 17.14], [0.0, 9.4, 17.14], [0.0, 5.67, 18.11], [-1.34, 8.4, 18.11], [-4.01, -1.83, 18.5], [-2.68, 6.35, 18.5], [-4.01, -0.11, 19.47], [-2.68, 8.08, 19.47], [-2.65, -1.11, 20.44], [-4.04, 7.07, 20.44], [-1.35, 7.73, 20.83], [-10.69, 5.0, 20.84], [-1.28, 9.49, 21.8], [-0.06, 6.75, 21.79], [-0.03, 8.4, 22.86], [-1.31, 5.66, 22.84], [-4.02, 6.33, 23.04], [-2.66, 9.06, 23.04], [-3.82, 8.21, 24.06], [-2.89, 0.03, 24.06], [-2.75, 7.02, 25.04], [-3.95, -1.18, 25.04], [-6.62, -0.51, 6.89], [-5.43, 7.68, 6.89], [-6.48, 6.46, 7.88], [-5.57, -1.73, 7.88], [-5.29, 0.15, 8.87], [-6.76, -2.58, 8.87], [-9.37, -1.94, 9.13], [-8.03, 6.24, 9.13], [-9.29, -0.28, 10.16], [-8.11, -3.01, 10.16], [-8.02, -1.27, 11.13], [-9.38, -4.0, 11.12], [-6.72, -3.34, 11.51], [-5.33, -0.61, 11.51], [-6.69, -1.63, 12.47], [-5.35, 6.56, 12.47], [-5.35, -2.63, 13.44], [-6.69, 5.56, 13.44], [-9.37, -4.67, 13.83], [-8.03, -1.94, 13.83], [-9.37, -2.94, 14.8], [-8.03, -0.21, 14.8], [-8.03, -3.94, 15.78], [-9.37, -1.21, 15.78], [-6.69, -0.52, 16.16], [-5.35, 7.67, 16.16], [-6.69, 6.67, 17.14], [-5.35, -1.52, 17.14], [-5.35, 5.67, 18.11], [-6.69, -2.52, 18.11], [-9.37, -1.83, 18.5], [-8.03, 6.35, 18.5], [-9.37, -0.11, 19.47], [-8.03, -2.83, 19.47], [-8.0, -1.12, 20.44], [-9.39, -3.85, 20.45], [-6.7, -3.2, 20.82], [-5.35, -0.47, 20.82], [-6.63, -1.45, 21.79], [-5.41, 6.75, 21.79], [-5.39, -2.53, 22.84], [-6.65, 5.66, 22.85], [-9.39, -4.6, 23.08], [-8.01, -1.87, 23.05], [-9.17, -2.71, 24.09], [-8.21, 0.02, 24.06], [-8.1, -3.91, 25.08], [-9.24, -1.19, 25.08], [-6.62, 4.95, 6.89], [-5.43, 2.22, 6.89], [-6.48, 1.0, 7.88], [-5.57, 3.73, 7.88], [-5.29, 5.61, 8.87], [-6.76, 2.88, 8.87], [-9.37, 3.52, 9.13], [-8.03, 0.79, 9.13], [-9.29, 5.18, 10.16], [-8.11, 2.45, 10.16], [-8.02, 4.19, 11.13], [-9.38, 1.46, 11.12], [-6.72, 2.12, 11.51], [-5.33, 4.85, 11.51], [-6.69, 3.83, 12.47], [-5.35, 1.1, 12.47], [-5.35, 2.83, 13.44], [-6.69, 0.1, 13.44], [-9.37, 0.79, 13.83], [-8.03, 3.52, 13.83], [-9.37, 2.52, 14.8], [-8.03, 5.25, 14.8], [-8.03, 1.52, 15.78], [-9.37, 4.25, 15.78], [-6.69, 4.94, 16.16], [-5.35, 2.21, 16.16], [-6.69, 1.21, 17.14], [-5.35, 3.94, 17.14], [-5.35, 0.21, 18.11], [-6.69, 2.94, 18.11], [-9.37, 3.62, 18.5], [-8.03, 0.9, 18.5], [-9.37, 5.35, 19.47], [-8.03, 2.62, 19.47], [-8.0, 4.35, 20.43], [-9.39, 1.62, 20.44], [-6.7, 2.27, 20.82], [-5.34, 5.0, 20.83], [-6.63, 4.02, 21.78], [-5.42, 1.28, 21.77], [-5.4, 2.93, 22.84], [-6.66, 0.2, 22.84], [-9.4, 0.86, 23.06], [-8.02, 3.6, 23.02], [-9.17, 2.76, 24.07], [-8.2, 5.49, 24.08], [-8.09, 1.55, 25.04], [-9.2, 4.26, 25.09], [-7.61, -3.79, 39.26], [-4.24, 5.31, 38.56], [-0.66, -0.15, 38.45], [-8.67, 5.3, 37.42], [-5.94, 7.13, 37.02], [-2.93, -0.15, 36.71], [-0.19, 1.67, 36.38], [-8.23, -3.79, 35.34], [-4.63, 5.31, 35.18], [-1.21, -0.15, 34.52], [-7.21, 5.36, 32.13], [-3.79, -0.11, 31.47], [-0.19, 1.7, 31.32], [-8.19, -3.73, 30.24], [-5.52, 5.32, 29.94], [-2.42, 1.72, 29.63], [-10.44, 5.34, 29.26], [-7.72, 5.36, 28.18], [-4.19, 7.17, 28.11], [-0.73, 1.71, 27.4], [-7.61, 3.49, 39.26], [-4.24, 1.67, 38.56], [-0.66, 7.13, 38.45], [-8.67, 1.66, 37.42], [-5.94, 3.49, 37.02], [-2.93, 7.12, 36.71], [-0.19, 8.95, 36.38], [-8.23, 3.49, 35.34], [-4.63, 1.67, 35.18], [-1.21, 7.13, 34.52], [-7.21, 1.72, 32.13], [-3.81, 7.17, 31.46], [-0.21, 8.97, 31.31], [-8.2, 3.54, 30.26], [-5.52, 1.71, 29.94], [-2.45, 8.98, 29.63], [-10.46, 1.7, 29.22], [-7.72, 1.73, 28.2], [-4.15, 3.51, 28.13], [-0.81, 9.0, 27.39], [-7.61, -0.15, 39.26], [-4.24, -1.97, 38.56], [-0.66, 3.49, 38.45], [-8.67, -1.97, 37.42], [-5.94, -0.15, 37.02], [-2.93, 3.48, 36.71], [-0.19, 5.31, 36.38], [-8.23, -0.15, 35.34], [-4.63, -1.97, 35.18], [-1.21, 3.49, 34.52], [-7.21, -1.92, 32.13], [-3.79, 3.53, 31.47], [-0.21, 5.35, 31.31], [-8.2, -0.1, 30.25], [-5.52, -1.91, 29.94], [-2.44, 5.37, 29.63], [-10.43, -1.93, 29.26], [-7.71, -1.92, 28.18], [-4.15, -0.09, 28.12], [-0.79, 5.33, 27.39]], "largest_force_eV_per_A": 0.069}, "notes_on_the_results": {"warnings": ["The Fermi level has reached r²SCAN's own conduction band, whose carriers hold it back, so the barriers are less sure. The edges are read just behind the relaxed atoms."]}, "run_times": ["structure search with the learned potential PET-MAD and D3 (252 atoms): 547 s on 16 vCPUs (AMD EPYC).", "r²SCAN+rVV10 potentials and edges of a bulk crystal in our DFT code (6 atoms): 7 s on 16 vCPUs (Intel Xeon).", "HSE06 band edges of a bulk crystal in our DFT code (6 atoms): 8 s on 16 vCPUs (AMD EPYC).", "r²SCAN+rVV10 relaxation of a slab in our DFT code, 3 runs (60 to 252 atoms): 163 to 1,039 s each on 16 vCPUs (AMD EPYC, Intel Xeon).", "r²SCAN+rVV10 single point of a slab in our DFT code, 2 runs (192 to 252 atoms): 203 to 345 s each on 60 vCPUs (AMD EPYC, Intel Xeon).", "r²SCAN+rVV10 single point of a slab in our DFT code (60 atoms): 101 s on 16 vCPUs (AMD EPYC)."]}